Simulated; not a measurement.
{"series": "Adsorption of SiMe3(NEt2) on metals with adsorbed O", "what_changes": "the metal, with its usual cover of O", "about": "These values are gathered from the members' own records, and the series may have further members that aren't given here. A pair of members is compared in the methods that have both. The methods disagree on it if two put it in opposite orders, each by more than any stated margin, and it's otherwise too close to tell if one is within that margin. Signs are counted likewise. A percentage is null where the mean size is within the margin. Agreement between methods doesn't show that they're right.", "quantities": [{"quantity": "adsorption energy, in eV", "methods_and_checks": ["Plane-wave PAW DFT, with one adsorbate in a periodic slab's cell. A learned potential proposed the poses, r²SCAN+rVV10 relaxed the best, and the other functionals took its lowest structure, which they relaxed again on metals and left as it was elsewhere, so another form may be lower in them. Each value is for the lowest structure found in which the adsorbate stays whole, counted from the clean slab and the free adsorbate, and is negative for binding. A member that reacted in every start, or in effect in its lowest structure, is missing. Reactions weren't searched for and no barrier was calculated, so a member with no remark on a lower product may be only metastable too. Members can also differ in their cell, as each one's coverage shows, and unlike surfaces in their slab's thickness and in how fully they're ended."], "members": [{"member": "Mo(110), with half a layer of O in threefold hollows (2×1)", "note": "0.9 per nm²; H partly bonded to the surface's Mo at 2.33 Å; its class is unchecked against measurements", "r²SCAN+rVV10": -0.98, "rev-vdW-DF2": -0.83, "vdW-DF2": -0.73}, {"member": "Ru(0001), with a quarter layer of O in hcp hollows (2×2)", "note": "1.0 per nm²; H bonded to the surface's Ru at 2.03 Å; its class is unchecked against measurements", "r²SCAN+rVV10": -1.37, "rev-vdW-DF2": -1.07, "vdW-DF2": -0.8}, {"member": "W(110), with half a layer of O in threefold hollows (2×1)", "note": "0.9 per nm²; H partly bonded to the surface's W at 2.29 Å; its class is unchecked against measurements", "r²SCAN+rVV10": -0.95, "rev-vdW-DF2": -0.82, "vdW-DF2": -0.7}], "agreement": {"margin": 0.05, "all methods": {"on_each_member's_sign": {"agree": 3, "disagree": 0}, "on_each_pair's_order": {"agree": 2, "disagree": 0, "too_close_to_tell": 1}}, "rev-vdW-DF2 against r²SCAN+rVV10": {"on_each_member's_sign": {"agree": 3, "disagree": 0}, "on_each_pair's_order": {"agree": 2, "disagree": 0, "too_close_to_tell": 1}, "mean_difference": 0.193, "mean_absolute_difference_as_percent_of_the_mean_size": 17.6, "mean_absolute_difference_in_changes_between_members_as_percent_of_their_mean_size": 40.5}, "vdW-DF2 against r²SCAN+rVV10": {"on_each_member's_sign": {"agree": 3, "disagree": 0}, "on_each_pair's_order": {"agree": 2, "disagree": 0, "too_close_to_tell": 1}, "mean_difference": 0.357, "mean_absolute_difference_as_percent_of_the_mean_size": 32.4, "mean_absolute_difference_in_changes_between_members_as_percent_of_their_mean_size": 76.2}}}]}